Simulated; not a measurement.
{"title": "Diffusion of Li through Nb₄N₃, as an interstitial", "series": ["Guests in Nb₄N₃, between the sites", "Li in conducting nitrides, between the sites"], "method": "Plane-wave PAW DFT in our DFT code, in a neutral periodic cell of the ideal crystal, of fixed size, at 0 K, with no zero-point energy or spin–orbit coupling. The learned potential PET-OMat-S 1.0 proposed starting structures, and gives none of the values. r²SCAN relaxed them with quicker settings: a 2×2×2 k-mesh, a smearing of 0.2 eV, coarser grids, larger cores for a host's late metals, and plane waves that fade out around 390 eV. r²SCAN's energies are single points at those structures, on a 6×6×6 mesh (interpolated from a coarser one) with that cutoff at 510 eV and a search for lower electronic and magnetic states, and are extrapolated from a smearing of 0.1 eV to none. PBEsol, RPBE and optB86b-vdW gave single points on the coarse mesh, with spin only where r²SCAN has moments and with those structures stretched to each one's own lattice, and take r²SCAN's correction for the mesh.", "search": "The potential found 10 forms and tried 33 paths between them. r²SCAN then made 12 relaxations, screened the saddles that could matter by single points, and made 6 climbing-image elastic bands, from bent starts. No saddle's vibrations were calculated. The search lets the guest push out a host atom that stays near, but adds no other defect to the ideal crystal. This is diffusion through the perfect lattice, while in a real film grain boundaries are often much faster.", "definitions": "The migration barrier is the highest saddle of the lowest path found on which the guest can travel without end, over the defect's lowest form. The highest saddle over the guest's own element is the solution energy plus the barrier. The guest comes from body-centred cubic Li. A relaxation volume is by how much the defect would swell the crystal at a fixed shape (which the bulk modulus also assumes), and directions are on the conventional cell's three axes.", "known_errors": "Interstitials' barriers in compounds haven't been checked against measurements. In tests, a final mesh 1.6 times as dense moved 9 barriers by 0.01 eV on average (0.4% of their size, and 0.03 eV at most), and 21 vacancies' formation energies by 0.03 eV on average (1.4% of their size, and 0.13 eV at most). Cells of twice the size moved 14 barriers by 0.09 eV on average (3.0% of their size, and 0.39 eV at most), and 12 vacancies' formation energies by 0.07 eV on average (2.3% of their size, and 0.29 eV at most). VASP in our DFT code's place moved 7 barriers by 0.01 eV on average (0.3% of their size, and 0.02 eV at most), and 4 vacancies' formation energies by 0.01 eV on average (0.3% of their size, and 0.02 eV at most). The search can miss a lower path or form. Of 53 routes that a test searched again, twice as hard and with other potentials, 4 ended with a saddle or a resting form over 0.1 eV lower, and 2 with one that much higher, by up to 23% of the barrier. ", "host": {"name": "Nb₄N₃", "structure": "Nb₄N₃ type, which is rock salt with ordered vacancies on a quarter of the nitrogen sites", "space_group": "I4/mmm (139)", "r²SCAN lattice constants, Å": [4.396, 4.396, 8.615], "r²SCAN bulk modulus, GPa": 299, "supercell": "112 sites, at least 12.31 Å from their images", "formation energy, eV per atom": {"r²SCAN": -1.13, "PBEsol": -1.17, "RPBE": -0.84, "optB86b-vdW": -1.16}, "r²SCAN mean Bader charges, e": {"Nb": 1.36, "N": -1.82}, "r²SCAN chemical potentials, in eV from the pure elements'": {"Nb-rich (where N vacancies cost nothing)": {"Nb": -0.1, "N": -2.51}, "N-rich (where Nb vacancies cost nothing)": {"Nb": -1.73, "N": -0.34}}}, "values": {"migration barrier, eV": {"r²SCAN": 1.53, "PBEsol": 1.94, "RPBE": 1.63, "optB86b-vdW": 1.76}, "solution energy, eV": {"r²SCAN": 3.49, "PBEsol": 3.22, "RPBE": 3.31, "optB86b-vdW": 3.23}, "highest saddle over the guest's own element, eV": {"r²SCAN": 5.02, "PBEsol": 5.16, "RPBE": 4.94, "optB86b-vdW": 4.99}, "directions": "That barrier is for travel within the (0 0 1) plane or any equivalent.", "migration barrier in all three dimensions, eV": {"r²SCAN": 1.91, "PBEsol": 2.4, "RPBE": 2.07, "optB86b-vdW": 2.26}, "agreement": "r²SCAN, PBEsol, RPBE and optB86b-vdW put the migration barrier from 1.53 to 1.94 eV, a spread of 27% of r²SCAN's value."}, "rates": {"about": "Each is log₁₀ of a rate in s⁻¹, as ν exp(−E/kT) with that functional's energy. ν is 7.7 THz, the frequency in a sine-shaped well of the limiting hop's r²SCAN height, length and mass. That leaves out the entropy and the number of equivalent hops, which can add two or more decades, and an error of 0.1 eV is 0.75 decades at 400 °C.", "one interstitial's passages over the highest saddle": {"100 °C": {"r²SCAN": -7.7, "PBEsol": -13.3, "RPBE": -9.2, "optB86b-vdW": -10.8}, "400 °C": {"r²SCAN": 1.5, "PBEsol": -1.7, "RPBE": 0.7, "optB86b-vdW": -0.3}, "800 °C": {"r²SCAN": 5.7, "PBEsol": 3.8, "RPBE": 5.2, "optB86b-vdW": 4.6}}}, "the lowest form, in r²SCAN": {"form": "The guest lies off the sites, 2.08 Å from the nearest.", "guest's nearest atoms' distances, Å": {"Nb": [2.26, 2.26, 2.31, 2.31, 2.31, 2.31]}, "guest's Bader charge, e": 0.72, "guest's Bader volume, Å³": 2.3, "guest's moment, μB": 0.0, "relaxation volume, Å³": 7.1, "atoms around the guest (x y z from it, Å)": "Nb 0.00 0.00 2.26; Nb 0.00 0.00 -2.26; Nb -2.31 0.00 0.00; Nb 0.00 2.31 0.00; Nb 2.31 0.00 0.00; Nb 0.00 -2.31 0.00; N 2.21 0.00 2.15; N 0.00 -2.21 -2.15; N 2.21 0.00 -2.16; N -2.21 0.00 2.15; N 0.00 2.21 2.15; N 0.00 -2.21 2.16; N 0.00 2.21 -2.16; N -2.21 0.00 -2.15; N 2.20 2.20 0.00; N 2.20 -2.20 0.00; N -2.20 -2.20 0.00; N -2.20 2.20 0.00"}, "the highest saddle, in r²SCAN": {"on a hop in which": "the guest moves 4.4 Å", "guest's nearest atoms' distances, Å": {"N": [1.71, 1.78], "Nb": [2.05, 2.2]}, "guest's Bader charge, e": 0.8, "guest's Bader volume, Å³": 2.2, "guest's moment, μB": 0.0, "relaxation volume, Å³": 9.8, "atoms around the guest (x y z from it, Å)": "N -0.74 0.00 1.55; N 1.59 0.00 -0.79; Nb -1.11 0.00 -1.73; Nb 1.64 0.00 1.47; N -0.70 -1.99 -0.84; N -0.70 1.99 -0.84; Nb -0.73 2.17 1.35; Nb -0.73 -2.18 1.35; Nb 1.47 2.19 -0.74; Nb 1.47 -2.19 -0.74; N -3.03 0.00 -0.85; Nb -2.92 0.00 1.33; Nb 1.53 0.00 -3.02"}, "path": {"about": "Energies here are r²SCAN's with the quicker settings, over form A, which is the lowest with the final ones. These hops can be repeated without end, and each round advances the guest by 3.11 Å along [1 1 0] on average.", "forms": {"A": {"energy, eV": 0.0, "form": "The guest lies off the sites, 2.08 Å from the nearest."}}, "hops": [{"from": "A", "to": "A", "in which": "the guest moves 4.4 Å", "top, eV": 1.63}]}, "run_times": ["r²SCAN relaxation of the perfect supercell, in our DFT code (112 atoms): 61 s on 16 vCPUs (AMD EPYC).", "r²SCAN single points at the full cutoff, on the fine mesh with a search for lower electronic states, and on the coarse mesh, in our DFT code (112 atoms): 877 s on 16 vCPUs (AMD EPYC).", "single points in PBEsol, RPBE, optB86b-vdW, in our DFT code (112 atoms): 143 s on 8 vCPUs (AMD EPYC).", "relaxations of a reference crystal or molecule in each functional, in our DFT code, 8 runs (1 to 7 atoms): 4 to 106 s each on 8 vCPUs (AMD EPYC).", "a search for forms and paths with the learned potential PET-OMat-S 1.0, which only proposes structures, 2 runs (113 atoms): 512 to 988 s each on 8 vCPUs (Intel Xeon).", "a stretch of the search for the lowest path, which is many r²SCAN relaxations and elastic bands, in our DFT code (113 atoms): 219 s on one H100.", "r²SCAN single points at the full cutoff, on the fine mesh with a search for lower electronic states, and on the coarse mesh, in our DFT code, 3 runs (113 atoms): 41 to 51 s each on one H100.", "single points in PBEsol, RPBE, optB86b-vdW, in our DFT code (113 atoms): 21 s on one H100."]}